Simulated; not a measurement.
{"formula": "Y2IrAl7Ge4", "space_group": "P-42_1m", "property": "Bader charges", "method": {"name": "r²SCAN, with Bader's analysis of the density", "program": "our DFT code", "known_error": "In our tests on over 100 crystals, our DFT code's and VASP's mean charges of an element differed by 0.01 e in the median, and by about 0.3 e at most, in perchlorates, where our DFT code's match a calculation with all the electrons."}, "notes": ["Sites are numbered by element in the order of the structure's list, and are given only where an element's atoms differ by 0.05 e or more.", "A Bader charge is not an oxidation state: in a salt it's usually smaller, and in an alloy it also counts how the atoms share the space.", "Our own script averages the atoms' charges, and gives any maximum of the density on a bond between two like atoms of a non-metal or metalloid to those atoms.", "Electrons between the atoms, as in an electride, count as an atom's unless the density has a maximum there.", "The values leave out spin–orbit coupling."], "structure": {"cell": {"a": 5.908, "c": 15.253}, "sites": [["Y", "4d", 0, 0, 0.262], ["Ir", "2a", 0, 0, 0], ["Al", "2c", 0, 0.5, 0.3546], ["Al", "4e", 0.2066, 0.7066, 0.5721], ["Al", "4e", 0.2436, 0.7436, 0.9116], ["Al", "4e", 0.2569, 0.7569, 0.089], ["Ge", "2c", 0, 0.5, 0.1929], ["Ge", "2c", 0, 0.5, 0.7949], ["Ge", "4e", 0.28, 0.78, 0.4119]], "relaxed_in": "r²SCAN", "starting_structure": "a guess, made by putting other elements into another crystal's structure, and relaxing or resizing it with learned potentials"}, "values": {"mean_charges_e": {"Y": 1.65, "Ir": -5.15, "Al": 1.53, "Ge": -2.21}, "charges_of_unlike_sites_e": {"Al1": 0.99, "Al2": 1.16, "Al3": 1.84, "Al4": 1.85, "Ge1": -2.52, "Ge2": -2.17, "Ge3": -2.08}, "mean_basin_volumes_Å3": {"Y": 16.4, "Ir": 40.7, "Al": 9.7, "Ge": 31.2}}, "ground_state": {"method": "r²SCAN", "program": "our DFT code", "energy_above_hull_meV_per_atom": 19, "magnetic_order": "none"}, "run_times": {"this_property": ["Our DFT code, r²SCAN single point with Bader charges (28 atoms, 196 k-points): 41 s on 16 vCPUs (AMD EPYC)."]}}